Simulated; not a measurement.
{"series": "Mg at the Σ9 (221)[1-10] symmetric tilt boundary of fcc metals", "what_changes": "the host", "about": "These values are gathered from the members' own records, and the series may have further members that aren't given here. A pair of members is compared in the methods that have both. The methods disagree on it if two put it in opposite orders, each by more than any stated margin, and it's otherwise too close to tell if one is within that margin. Signs are counted likewise. A percentage is null where the mean size is within the margin. Agreement between methods doesn't show that they're right.", "quantities": [{"quantity": "segregation energy, in eV: the guest's lowest form at the boundary less its lowest in the bulk, so negative where it's bound", "methods_and_checks": ["r²SCAN relaxations, from a learned potential's search, with the other methods as single points on those structures, scaled to their own lattices. They're at 0 K, with one guest in a small periodic cell. In our tests on 14 cases in metals, twice the area moved the lowest segregation energy by 0.04 eV on average (6% of the mean size, and at most 0.20 eV), and the change in the work of separation by 0.05 eV on average (5% of the mean size, and at most 0.39 eV). Harder searches on other potentials found a form over 0.05 eV lower, in the bulk or at the boundary, in none of 40 random cases, and on the faces in 1 of 40. This sort missed its lab check, of segregation energies in metals. Differences between guests' enthalpies in one metal were off by 0.43 eV, or 139% of their measured size. The median of three of our higher-energy boundaries stood for a polycrystal. Ours is the lowest site's energy at 0 K, while a measurement is made hot, and averages over many sites."], "members": [{"member": "Cu", "r²SCAN": -0.33, "PBEsol": -0.36, "RPBE": -0.27}, {"member": "Rh", "r²SCAN": -0.18, "PBEsol": -0.17, "RPBE": -0.16}, {"member": "Ir", "r²SCAN": -0.24, "PBEsol": -0.2, "RPBE": -0.21}], "agreement": {"margin": 0.05, "all methods": {"on_each_member's_sign": {"agree": 3, "disagree": 0}, "on_each_pair's_order": {"agree": 2, "disagree": 0, "too_close_to_tell": 1}}, "PBEsol against r²SCAN": {"on_each_member's_sign": {"agree": 3, "disagree": 0}, "on_each_pair's_order": {"agree": 2, "disagree": 0, "too_close_to_tell": 1}, "mean_difference": 0.00667, "mean_absolute_difference_as_percent_of_the_mean_size": 10.7, "mean_absolute_difference_in_changes_between_members_as_percent_of_their_mean_size": 46.7}, "RPBE against r²SCAN": {"on_each_member's_sign": {"agree": 3, "disagree": 0}, "on_each_pair's_order": {"agree": 2, "disagree": 0, "too_close_to_tell": 1}, "mean_difference": 0.0367, "mean_absolute_difference_as_percent_of_the_mean_size": 14.7, "mean_absolute_difference_in_changes_between_members_as_percent_of_their_mean_size": 26.7}}}, {"quantity": "change in the ideal work of separation, in eV for each guest, when the boundary is parted into two free faces, with the guest in its lowest form on or just under either face", "methods_and_checks": ["r²SCAN relaxations, from a learned potential's search, with the other methods as single points on those structures, scaled to their own lattices. They're at 0 K, with one guest in a small periodic cell. In our tests on 14 cases in metals, twice the area moved the lowest segregation energy by 0.04 eV on average (6% of the mean size, and at most 0.20 eV), and the change in the work of separation by 0.05 eV on average (5% of the mean size, and at most 0.39 eV). Harder searches on other potentials found a form over 0.05 eV lower, in the bulk or at the boundary, in none of 40 random cases, and on the faces in 1 of 40. This sort passed its lab check, of the sign of a guest's effect on cohesion in metals. Most of those measurements are loose, and the size of the change is unchecked."], "members": [{"member": "Cu", "r²SCAN": -0.43, "PBEsol": -0.46, "RPBE": -0.16}, {"member": "Rh", "note": "In r²SCAN, on the faces, the cell without the guest is magnetic, which may be an artefact.", "r²SCAN": -0.8, "PBEsol": -1.05, "RPBE": -0.66}, {"member": "Ir", "r²SCAN": -1.02, "PBEsol": -1.26, "RPBE": -0.9}], "agreement": {"margin": 0.05, "all methods": {"on_each_member's_sign": {"agree": 3, "disagree": 0}, "on_each_pair's_order": {"agree": 3, "disagree": 0}}, "PBEsol against r²SCAN": {"on_each_member's_sign": {"agree": 3, "disagree": 0}, "on_each_pair's_order": {"agree": 3, "disagree": 0}, "mean_difference": -0.173, "mean_absolute_difference_as_percent_of_the_mean_size": 23.1, "mean_absolute_difference_in_changes_between_members_as_percent_of_their_mean_size": 37.3}, "RPBE against r²SCAN": {"on_each_member's_sign": {"agree": 3, "disagree": 0}, "on_each_pair's_order": {"agree": 3, "disagree": 0}, "mean_difference": 0.177, "mean_absolute_difference_as_percent_of_the_mean_size": 23.6, "mean_absolute_difference_in_changes_between_members_as_percent_of_their_mean_size": 25.4}}}]}